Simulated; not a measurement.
{"reaction": "Ru(dmbd)(CO)2 + HI → RuH(dmbd)I(CO)2", "what": "Oxidative addition in the gas: the metal inserts into the I–H bond of HI.", "abbreviations": {"dmbd": "2,3-dimethylbutadiene, C6H10"}, "about": "One reaction of two uncharged molecules in the gas. The first is a precursor for atomic layer or chemical vapour deposition, a fragment of one or the product of its earlier exchanges, and the other a co-reactant, etchant, by-product or radical that it may meet. Such reactions run where doses overlap, and are only analogues of those on a surface. The reaction was listed by rule, so the same pair may react faster in another way, and its molecules may never have been made. Each is taken as a monomer, though some, such as BH3 and many of Al's, dimerise. Formulas show which atoms are joined, and no multiple bonds.", "method": {"program": "PySCF 2.15.1, in Gaussian basis sets with density fitting. Elements beyond Kr have scalar-relativistic core potentials, and lighter ones no relativity.", "search": "The learned potential OrbMol-v2 searched each molecule's shapes, conformers and spins. It sought the path from random guesses with the bonds half made, and by drawing the free molecules together, and followed each saddle down on both sides. Isomers of one complex are taken to interconvert freely.", "structures": "The lowest few forms of each molecule and the lowest path's saddles were relaxed in ωB97X-D3(BJ), in def2-TZVP with def2-SVP on C and H. So were that path's intermediates, and the reactants' complex and the deepest one where the potential binds them by over 34 kJ/mol, in one whole spin. That functional also gave the harmonic vibrations (by finite differences), the dipoles, the Mayer bond orders and the Hirshfeld charges, whose free atoms are spherical, spin-restricted Hartree–Fock ones.", "energies": "Single points on those structures in def2-TZVPD, with no counterpoise correction. ωB97M-V is the main method, and each molecule has the spin that is lowest in it. Open shells are unrestricted, and so is a singlet saddle, pair's complex or molecule with a partly filled d shell, where ωB97X-D3(BJ) finds that lower. Those states were tested for stability only in that functional, from which the others start. The d⁰ molecules of Cr, Ru and Os were tested too, unless a doubt says otherwise, but are taken as open shells only where all four functionals prefer that by 8 kJ/mol or more, since exact exchange favours it. Other singlet molecules are restricted and untested. r²SCAN has no exact exchange, and usually puts barriers too low. Spin–orbit coupling is left out, but for the levels of free O, OH and halogen atoms, which are from separate first-order PBE0 runs in our DFT code.", "thermal_terms": "Ideal gases at 1 bar, of rigid rotors with unscaled harmonic vibrations, each in one conformer. The entropy of modes under about 100 cm⁻¹ is damped by Grimme's formula. All the methods share these terms.", "rates": "Transition-state theory from the free reactants over each saddle, with Eckart's tunnelling. That is in series with their meeting, as hard spheres 5 Å across, and with the products' parting, by detailed balance with such a meeting (or for a single product, with its falling apart at kT/h). They're forward rates, in the limit of high pressure, with any complex in a steady state. An error of 10 kJ/mol changes one eightfold at 300 °C. The shared entropies' error can be tenfold too, and isn't in the spread."}, "known_errors": ["Against measurements on small molecules, ωB97M-V missed three of our five marks. Its reaction enthalpies are off by 7 kJ/mol on average (8%) in 27 cases with no transition metal, which passed, and by 20 (24%) in 14 with one, which missed. Its 16 rates of abstraction are off threefold on average, which passed. Its 12 other rates are off twentyfold, and their changes between like cases by 106%, which missed. The worst are its only two of transition metals: Ti(NMe2)4 with NH3 is ten million times too slow, for no known reason, and Fe(CO)4 with H2, which changes spin, 20,000 times too fast. Its 20 activation energies are off by 7 kJ/mol (42%), which missed. In that order CCSD(T), which lacks that Ti case, is off by 6%, 16%, elevenfold, eightfold and 21%. Four more cases have no calculated rate. Nearly all the rates are of silanes and germanes, and none is of Mo, W, Ru, Rh or Ir, nor of an exchange between centres, a silylation, an addition to an oxo or a transfer of O.", "In 47 random cases with a rate, most of them small, a separate search from other random starts gave one over ten times higher in 1 (2%), by 300,000 times, and over ten times lower in 2.", "DFT refines only the potential's lowest saddle for a stage, unless that fails. "], "molecules": {"Ru(dmbd)(CO)2": {"spin": "singlet", "charges_e": ["Ru +0.30"], "dipole_D": 3.22, "symmetry_number": 1}, "HI": {"spin": "singlet", "reacting_bonds": ["I–H 1.61 Å, order 0.99"], "charges_e": ["I -0.06"], "dipole_D": 0.51, "symmetry_number": 1}, "RuH(dmbd)I(CO)2": {"spin": "singlet", "reacting_bonds": ["Ru–I 2.73 Å, order 0.84", "Ru–H 1.59 Å, order 0.79"], "charges_e": ["Ru +0.28"], "dipole_D": 6.69, "symmetry_number": 1}}, "the_parted_bond_in_the_product": "I–H 4.24 Å, order 0.03", "reaction_enthalpy_at_298_K_kJ_mol": {"ωB97M-V": -154.8, "PW6B95-D3(BJ)": -143.5, "PBE0-D3(BJ)": -146.6, "r²SCAN-D4": -143.4, "range": "11.4 kJ/mol, 8% of their mean size", "signs": "agree"}, "of_which_zero_point_kJ_mol": 12.9, "reaction_entropy_at_298_K_J_mol_K": -164.1, "ωB97M-V_reaction_free_energy_at_1_bar_kJ_mol": {"100 °C": -93.4, "200 °C": -76.7, "300 °C": -60.1, "400 °C": -43.6}, "paths": [{"whole_spin": "singlet", "tries": 88, "path": "The lowest found. A lower one may exist.", "stages": [{"no_barrier": "On the potential the free reactants can fall together into the product with no barrier. ωB97X-D3(BJ) single points at 25 places on that approach, from +5 to -152 kJ/mol over those molecules in their lowest spins, show none over 4 kJ/mol, though one between two of them wouldn't show, and that functional and basis tend to bind more than ωB97M-V does."}], "lowest_complexes_found": [{"what": "the reactants' complex", "enthalpy_over_the_free_reactants_at_298_K_kJ_mol": {"ωB97M-V": -67.2, "PW6B95-D3(BJ)": -62.5, "PBE0-D3(BJ)": -68.8, "r²SCAN-D4": -61.9, "range": "6.9 kJ/mol, 11% of their mean size", "signs": "agree"}, "entropy_at_298_K_J_mol_K": -146.2, "parting": ["I–H 1.62 Å, order 0.95"], "forming": ["Ru–I 2.68 Å, order 0.55", "Ru–H 3.48 Å, order 0.00"], "charge_on_the_first_reactants_atoms_e": -0.18}]}], "rates": {"no_saddle": "The methods enter only by the reaction's free energy, so their agreement says nothing of the rate's error.", "°C": [100, 200, 300, 400], "log10_rate_constant_cm3_per_molecule_and_s": {"hard spheres": [-9.6, -9.6, -9.5, -9.5]}, "ωB97M-V_log10_chance_per_collision": [0.0, 0.0, 0.0, 0.0], "ωB97M-V_limited_at_300_°C_by": "the reactants' meeting, so this is only a ceiling, and the need to line up can make the real rate far lower"}, "doubts": ["A single product has to lose its energy in collisions, so at a reactor's low pressure the rate can be far lower, or the product may fall apart in another way.", "Some of these results are doubtful; see the notes after them."], "notes_on_the_results": {"doubts": ["In ωB97X-D3(BJ) RuH(dmbd)I(CO)2 has a singlet form at least 23 kJ/mol lower, in which a new C–H bond has formed, so it may not last.", "The product's values are for its lowest isomer, whose new ligands are 158° apart. The path may end in a higher isomer that has them side by side, and no way between the two was sought."]}, "run_times": ["search over shapes, conformers and spins, with the learned potential OrbMol-v2, 3 runs (2 to 23 atoms): 7 to 211 s each on 4 vCPUs (AMD EPYC, Intel Xeon).", "ωB97X-D3(BJ) relaxations and vibrations, and single points in four functionals, in PySCF (21 atoms): 2,797 s on 8 vCPUs (AMD EPYC).", "ωB97X-D3(BJ) relaxations and vibrations, and single points in four functionals, in PySCF (2 atoms): 11 s on 4 vCPUs (AMD EPYC).", "ωB97X-D3(BJ) relaxations and vibrations, and single points in four functionals, in PySCF (23 atoms): 3,258 s on 16 vCPUs (Intel Xeon).", "search for a reaction's path, with the learned potential OrbMol-v2 (23 atoms): 415 s on 16 vCPUs (Intel Xeon).", "ωB97X-D3(BJ) single points along a path, in PySCF (23 atoms): 1,026 s on 16 vCPUs (Intel Xeon).", "ωB97X-D3(BJ) relaxation of a complex, its vibrations, and single points in four functionals, in PySCF (23 atoms): 2,804 s on 16 vCPUs (AMD EPYC)."]}